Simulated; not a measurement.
{"property": "nucleation of a metal on a surface: a small cluster, flat against heaped", "metal": "Sb", "atoms": 5, "substrate": "bare tetragonal W₂N(001), of the β-Mo₂N type", "series": ["Sb clusters on bare tetragonal W₂N(001), of the β-Mo₂N type, by the number of atoms", "Clusters of 5 atoms on bare tetragonal W₂N(001), of the β-Mo₂N type, by the metal", "Clusters of 5 Sb atoms, by the substrate"], "slab": "The slab was cut from the bulk crystal, with 4 atomic layers. The lowest 2 are held at the bulk's places. Its cell has 96 atoms. This ordered crystal is a model of the cubic phase, whose N atoms are disordered. So a structure in which the slab's atoms have moved far can count some of that gain as binding.", "method": "Plane-wave PAW DFT, with a dipole correction, a 3×3 k-mesh and 0.15 eV of Gaussian smearing, from which the energies are extrapolated to none. PBEsol (cutoff 510 eV) chose the structures. r²SCAN+rVV10 (510 eV) and RPBE (510 eV) relaxed those again wherever they give a value, with no wider search. All are on r²SCAN+rVV10's lattice. In the DFT code each final energy had a search for lower electronic states with collinear spins, which doesn't try every magnetic order. There is no spin–orbit, zero-point or thermal term, and no vibrations were calculated. The free atom is in each method's lowest state, which needn't be the real atom's.", "search": "The learned potentials PET-MAD-S v1.6.0 and PET-OMat-S v1.0.0 (with D3) and a third one relaxed 550 random, grown and altered starts, and any that split or came within 4.3 Å of its periodic image was dropped. PBEsol at 450 eV on a 2×2 k-mesh shifted off Γ began to relax 15 of their low structures, and went on with 5, of which 3 had the full settings. A potential also chose some of the relaxations' steps, but every structure here ends on DFT's own forces (at most 0.06 eV/Å, or 0.08 in the other relaxed methods).", "definitions": "A cluster is heaped if an atom sits on top of others, or stands over 1.2 Å above one and clearly further from the slab, so an upright one counts. Any other is called flat, and can be tilted, puckered or even three-dimensional. Either may be a saddle. One under which a bond of the slab has parted counts apart, as reacted. Reactions, alloying and defects weren't searched for. But for their difference, the energies are of the lower of flat and heaped, and a positive binding is a gain.", "known_errors": "This method missed our own marks against measurements. In r²SCAN+rVV10, dimers' binding on metals had a median error of 47% (0.09 eV; always guessing the measured median gives 34%), too strong in 6 of 14, with the right sign in 10 of 11 changes over 0.1 eV. Lone atoms' binding, nearly all on metals, had a median error of 26% (0.53 eV; always guessing the measured median gives 15%), too strong in 21 of 26, with the right sign in 48 of 62 changes over 0.1 eV. Whether the flat cluster of six is the lower gave the observed wetting in 50 of 59 pairs, and wrongly said 'wets' in 9 and 'does not wet' in 0, while guessing that metals alone are wetted gets 50. No nitride, silica or passivated face was among these. A search of twice the effort from another seed, on 25 random pairs of this sort, ended over 0.1 eV lower for 8 of 129 structures and as much higher for 1 (by at most 1.2 eV, or 11% of that one's binding against free atoms). It found 6 forms that the first hadn't, and missed 3. With a denser mesh (and a metal one layer thicker) or a wider sheet, the binding per atom of 12 clusters of four against free atoms moved by at most 0.09 eV (2%). Heaped less flat moved by at most 0.11 eV (10% of its mean size), but for one case whose new search missed the lowest heap, by 2.0 eV.", "doubts": ["Some of these results are doubtful; see the notes after them."], "energies_eV": {"heaped less flat, for the whole cluster (positive if flat is lower)": {"PBEsol": 4.02, "r²SCAN+rVV10": 4.18, "RPBE": 3.57}, "binding per atom, against lone adatoms": {"PBEsol": -0.59, "r²SCAN+rVV10": -0.62, "RPBE": -0.58}, "binding of the last atom, against a lone adatom": {"PBEsol": -0.33, "r²SCAN+rVV10": -0.42, "RPBE": -0.4}, "binding per atom, against free atoms": {"PBEsol": 4.66, "r²SCAN+rVV10": 4.49, "RPBE": 3.61}, "binding against two clusters, of 3 and 2 atoms": {"PBEsol": 1.83, "r²SCAN+rVV10": 1.66, "RPBE": 1.44}}, "agreement_on_the_sign": {"heaped less flat, for the whole cluster (positive if flat is lower)": "all 3 methods agree", "binding per atom, against lone adatoms": "all 3 methods agree"}, "structures_in_PBEsol": {"surface_cell_ang": [[12.1, 0.0], [0.0, 12.1]], "flat": {"shape": "planar", "raised_atoms": 0, "distances_between_neighbours_ang": [2.8, 3.36, 3.44, 3.5], "each_atom's_nearest_in_the_slab_ang": ["W 2.84, W 2.85, W 2.89, W 2.94", "W 2.78, W 2.91, N 2.95", "W 2.81, W 2.85, W 2.88, W 2.96", "W 2.86, W 2.90, N 3.03", "W 2.81, W 2.84, W 2.89, W 2.97"], "heights_over_the_clean_slab's_highest_atom_but_H_ang": [1.71, 2.17, 1.69, 2.17, 1.7], "largest_move_of_a_slab_atom_but_H_ang": 0.31, "bader_charge_e": -0.91, "atoms'_Hirshfeld_moments_muB": [0.0, 0.0, 0.0, 0.0, 0.0], "moment_of_the_cell_muB": 0.0, "work_function_eV": 4.62, "binding_within_the_cluster_lifted_off_and_frozen_eV": 5.31, "binding_of_that_frozen_cluster_to_the_slab_eV": 17.99, "distance_to_its_periodic_image_ang": 6.0, "atoms_from_its_middle_ang": ["Sb -2.46 2.40 -0.18", "Sb 2.03 -0.63 0.28", "Sb 3.63 2.37 -0.20", "Sb -0.77 -0.63 0.28", "Sb -2.43 -3.51 -0.19"], "nearest_slab_atoms_ang": ["W 1.98 -2.09 -2.08", "W 5.19 1.08 -2.14", "W -4.03 -2.25 -2.12", "W -0.93 -4.95 -2.12", "W -0.83 1.05 -2.08", "W 2.17 3.88 -2.12", "W -3.91 3.88 -2.13", "W -1.00 -2.01 -2.21", "W 2.17 0.90 -2.19", "W -3.88 0.98 -2.26", "W -1.01 3.94 -2.22", "N 3.71 -0.59 -2.15", "W 5.08 4.00 -2.21", "W -3.90 -5.12 -2.22", "N -2.52 -0.57 -2.19"]}, "heaped": {"shape": "three-dimensional", "raised_atoms": 1, "distances_between_neighbours_ang": [2.85, 2.86, 2.87, 3.19, 3.3, 3.49], "each_atom's_nearest_in_the_slab_ang": ["W 4.42", "N 2.75, W 2.86, W 2.95", "N 2.60, W 2.81, W 2.90", "W 2.84, W 2.85, W 2.89, W 2.95", "N 2.51, W 2.82"], "heights_over_the_clean_slab's_highest_atom_but_H_ang": [4.03, 2.19, 2.1, 1.72, 2.04], "largest_move_of_a_slab_atom_but_H_ang": 0.44, "bader_charge_e": -0.5, "atoms'_Hirshfeld_moments_muB": [0.0, 0.0, 0.0, 0.0, 0.0], "moment_of_the_cell_muB": 0.0, "work_function_eV": 4.37, "binding_within_the_cluster_lifted_off_and_frozen_eV": 8.57, "binding_of_that_frozen_cluster_to_the_slab_eV": 10.71, "distance_to_its_periodic_image_ang": 7.2, "atoms_from_its_middle_ang": ["Sb 0.52 -0.72 1.61", "Sb 0.03 1.40 -0.23", "Sb -0.11 -2.74 -0.31", "Sb -3.02 2.57 -0.70", "Sb 2.58 -0.51 -0.38"], "nearest_slab_atoms_ang": ["N 3.03 -0.52 -2.85", "N -0.06 -3.59 -2.77", "N -0.06 2.58 -2.72", "W 1.47 -1.99 -2.51", "W -4.54 3.98 -2.63", "W -1.66 0.93 -2.60", "W 1.44 0.98 -2.68", "W -1.60 3.99 -2.77", "W -1.52 -2.05 -2.76", "W -4.54 1.05 -2.72", "W 4.49 1.06 -2.65"]}}, "lone_adatom": {"binding_against_the_free_atom_eV": {"PBEsol": 5.25, "r²SCAN+rVV10": 5.12, "RPBE": 4.19}, "in_PBEsol": {"each_atom's_nearest_in_the_slab_ang": ["W 2.81, W 2.81, W 2.90, W 2.90"], "heights_over_the_clean_slab's_highest_atom_but_H_ang": [1.68], "largest_move_of_a_slab_atom_but_H_ang": 0.08, "bader_charge_e": -0.34, "atoms'_Hirshfeld_moments_muB": [0.0], "moment_of_the_cell_muB": 0.0, "work_function_eV": 4.21}}, "free_atom's_unpaired_electrons": {"PBEsol": 3.0, "r²SCAN+rVV10": 3.0, "RPBE": 3.0}, "clean_slab_in_PBEsol": {"work_function_eV": 4.0}, "other_runs": "Those of the lone adatom, the clean slab and the other references are in this pair's record of two atoms, and each smaller cluster's in its own.", "notes_on_the_results": {"doubts": ["The clean slab is magnetic in r²SCAN+rVV10, which may be an artefact, and the energies there include whatever of that magnetism the metal quenches."]}, "run_times": ["relaxations with a learned potential, and not DFT, 5 runs (101 atoms): 1 to 22 s each on one shared H100.", "search for a cluster's structures on the learned potential PET-MAD-S v1.6.0 (101 atoms): 987 s on 8 vCPUs (Intel Xeon).", "search for a cluster's structures on the learned potential PET-OMat-S v1.0.0 (101 atoms): 495 s on 8 vCPUs (Intel Xeon).", "PBEsol points of a first look at a cluster, in the DFT code, 6 runs (101 atoms): 66 to 213 s each on 8 vCPUs (AMD EPYC, AMD EPYC 9755).", "PBEsol points of a first look at a cluster (first steps chosen on PET-MAD-S v1.6.0, corrected to them), in the DFT code, 5 runs (101 atoms): 123 to 211 s each on 8 vCPUs (AMD EPYC 9755, Intel Xeon).", "PBEsol points of a first look at a cluster (first steps chosen on PET-OMat-S v1.0.0, corrected to them), in the DFT code, 4 runs (101 atoms): 130 to 204 s each on 8 vCPUs (AMD EPYC 9755, Intel Xeon).", "PBEsol points that relax a cluster, in the DFT code (101 atoms): 254 s on 8 vCPUs (AMD EPYC 9755).", "PBEsol points that relax a cluster (first steps chosen on PET-MAD-S v1.6.0, corrected to them), in the DFT code, 2 runs (101 atoms): 194 to 196 s each on 8 vCPUs (AMD EPYC, Intel Xeon).", "PBEsol points that relax a cluster, with the search for lower states, in the DFT code, 2 runs (101 atoms): 487 to 741 s each on 32 vCPUs (AMD EPYC 9755, Intel Xeon).", "PBEsol points that relax a cluster, with the search for lower states (first steps chosen on PET-MAD-S v1.6.0, corrected to them), in the DFT code (101 atoms): 351 s on 32 vCPUs (Intel Xeon).", "r²SCAN+rVV10 points that relax a cluster, with the search for lower states, in the DFT code, 2 runs (101 atoms): 2,033 to 3,378 s each on 32 vCPUs (AMD EPYC 9755, Intel Xeon).", "RPBE points that relax a cluster, with the search for lower states, in the DFT code, 2 runs (101 atoms): 1,024 to 1,066 s each on 32 vCPUs (AMD EPYC 9755, Intel Xeon).", "PBEsol single points of a cluster lifted off its slab, with the search for lower states, in the DFT code, 2 runs (5 atoms): 53 to 58 s each on 8 vCPUs (AMD EPYC 9755, Intel Xeon)."]}